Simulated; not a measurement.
{"material": "Pm-3m K₃AuO(110) on Pnnm FeP₂(010)", "family": "junctions of semiconductors and insulators", "design": {"substrate": "FeP2", "film": "K3AuO", "fit": 1}, "method": "One abrupt interface between two stoichiometric slabs in vacuum, at 0 K, with the film strained to the substrate. Indices are on the axes of each space group's standard setting. Each crystal was relaxed beforehand in r²SCAN+rVV10 in VASP. The learned potential PET-MAD ranked its faces and endings, and with D3 chose the arrangement, and but for magnetic metals and some other magnets set the film's thinning and inner displacements and each slab's far face, which DFT holds as they are. r²SCAN+rVV10 in our DFT code (PAW, 480 eV, dipole correction) relaxed up to 6 Å on each side of the interface, and the same atoms of each slab alone, for up to three pairs of endings. The values are those of the pair with the highest work of separation less the cost of its two cuts, which is the potential's less what the bare slabs gain in DFT. Band edges are those of the unstrained bulk crystals in HSE06, plus any spin–orbit shift from r²SCAN in VASP, lined up by the atoms' potentials in each slab's middle, and followed to the interface along any field there.", "check_against_measurements": {"summary": "The valence offsets were compared with published measurements on 103 pairs, whatever face was measured, and the conduction offsets on 40, many of them derived from measured gaps. They were 0.91 and 0.93 eV off (root mean square). Half of the valence offsets were within 0.38 eV, but 19 missed by over 1 eV, and the worst by 3.9 eV. Sorted afterwards, those with a face that is said to be made neutral by a partly filled plane, or with a warning of a field, did no better than predicting no change, and those with a gap of over 6 eV were about 1.2 eV off. The work and the dipole are unchecked. About a fifth of the library was added after this comparison: most of its magnets, ordered alloys and semimetals, every crystal of over 24 atoms, and those with Pr, Nd or a noble gas.", "properties": {"valence offset": {"bar": "missed, with a mean error in a change of 0.92 eV, against a bar of 0.35 and 1.76 for predicting no change", "least_change_taken_as_resolved": "0.95 eV"}, "conduction offset": {"bar": "missed, with a mean error in a change of 0.70 eV, against a bar of 0.35 and 1.42 for predicting no change", "least_change_taken_as_resolved": "0.95 eV"}}}, "warnings": ["Nothing tests how far the two crystals would react in time, or whether this interface could be grown. Other faces, endings or oxygen contents can give very different values."], "caution": "Some of these results are doubtful; see the notes after them.", "substrate": {"formula": "FeP2", "space_group": "Pnnm", "lattice_lengths_A": [4.918, 5.621, 2.711], "face": "(010)", "cells_in_the_ending": 1, "outer_planes_before_relaxing": "P, Fe at 0.7 Å, P at 1.5 Å, P at 2.8 Å", "on_the_relaxed_bare_face": "each element's outermost atom lies at a depth of 0.0 Å for P and 0.9 Å for Fe", "hse06_gap_eV": 1.61, "r2scan_rvv10_gap_without_spin_orbit_coupling_eV": 0.68, "spin_orbit_coupling_included": false, "bare_ionisation_energy_eV": 6.5, "bare_electron_affinity_eV": 4.89}, "film": {"formula": "K3AuO", "space_group": "Pm-3m", "lattice_lengths_A": [5.185, 5.185, 5.185], "face": "(110)", "cells_in_the_ending": 1, "outer_planes_before_relaxing": "K, KAuO at 1.8 Å (the cut goes through a plane of K₂, and leaves it partly filled, with K)", "on_the_relaxed_bare_face": "each element's outermost atom lies at a depth of 0.0 Å for K, 1.4 Å for O and 1.5 Å for Au", "note": "The lattice lengths are the unstrained crystal's, and the bare levels the strained film's.", "hse06_gap_eV": 1.41, "r2scan_rvv10_gap_without_spin_orbit_coupling_eV": 0.65, "spin_orbit_coupling_included": true, "bare_ionisation_energy_eV": 2.44, "bare_electron_affinity_eV": 1.04}, "fit": "2 cells of K₃AuO(110) on 6 of FeP₂(010), with [001] along [001], in 80.0 Å² and 204 atoms; the film is strained by +4.5% and +0.6% in the plane and −1.2% along its normal", "values": {"valence_offset_eV": 0.64, "conduction_offset_eV": 0.44, "work_of_separation_J_per_m2": 0.49, "shortest_distance_across_A": 3.13, "interface_dipole_eV": -3.41, "alignment": "staggered (type II), with the lower conduction edge in FeP₂ and the higher valence edge in K₃AuO"}, "standard_errors": {"valence_offset_eV": 0.2, "conduction_offset_eV": 0.2, "interface_dipole_eV": 0.2}, "definitions": {"valence_offset_eV": "The film's valence edge less the substrate's.", "conduction_offset_eV": "The film's conduction edge less the substrate's.", "work_of_separation_J_per_m2": "The energy to part the interface into two relaxed slabs, with the film still strained.", "shortest_distance_across_A": "The shortest distance between an atom of the substrate and one of the film.", "interface_dipole_eV": "How far joining raises the film's levels against the substrate's, from where a common vacuum level puts them.", "standard_errors": "Rough allowances for tied endings, a field in a slab, charge in r²SCAN's bands or a semimetal's gap on the k-mesh. They aren't statistical, and leave out the method's own error."}, "search": ["the learned potential PET-MAD, with D3's dispersion, relaxed 32 placings, and has a work of separation of 0.57 J/m² for this one", "FeP₂ ends, before relaxing and in one cell of its face, in P, Fe at 0.7 Å, P at 1.5 Å, P at 2.8 Å", "K₃AuO ends, before relaxing and in one cell of its face, in K, KAuO at 1.8 Å (the cut goes through a plane of K₂, and leaves it partly filled, with K)"], "other_endings": [], "bonding": "shortest distance across 3.13 Å (K–P, the film's atom first); contacts within 1.17 times their covalent radii and 0.7 Å of both atoms' shortest: K–P 7.5 per nm² at 3.13–3.61 Å, K–Fe 2.5 per nm² at 3.23–3.88 Å", "structure": {"cell_A": [[5.422, 0.0, 0.0], [0.0, 14.755, 0.0], [0.0, 0.0, 57.6]], "symbols": "P Fe P P Fe P P Fe P P Fe P P Fe P P Fe P P Fe P P Fe P P Fe P P Fe P P Fe P P Fe P P Fe P P Fe P P Fe P P Fe P P Fe P P Fe P P Fe P P Fe P P Fe P P Fe P P Fe P P Fe P P Fe P P Fe P P Fe P P Fe P P Fe P P Fe P P Fe P P Fe P P Fe P P Fe P P Fe P P Fe P P Fe P P Fe P P Fe P P Fe P P Fe P P Fe P P Fe P P Fe P P Fe P P Fe P P Fe P P Fe P K K Au O K K K Au O K K K Au O K K K Au O K K K Au O K K K Au O K K K Au O K K K Au O K K K Au O K K K Au O K K K Au O K K K Au O K", "substrate_atoms": 144, "positions_from_the_learned_potential_A": [[0.0, 4.11, 6.67], [1.35, 2.54, 7.51], [0.0, 0.9, 8.12], [1.36, 3.31, 9.49], [0.0, 0.01, 10.21], [1.36, 1.61, 10.94], [0.0, 4.08, 12.26], [1.36, 2.46, 13.0], [0.0, 0.84, 13.73], [1.36, 3.3, 15.07], [0.0, 0.0, 15.81], [1.36, 1.62, 16.54], [0.0, 4.08, 17.88], [1.36, 2.46, 18.62], [0.0, 0.84, 19.35], [1.36, 3.3, 20.69], [0.0, 0.0, 21.43], [1.36, 1.62, 22.16], [5.42, 4.06, 23.49], [1.35, 2.46, 24.23], [5.42, 0.85, 24.93], [1.35, 3.35, 26.32], [5.42, 0.07, 26.91], [1.35, 1.64, 27.79], [0.0, 9.02, 6.67], [1.35, 7.46, 7.51], [0.0, 5.82, 8.12], [1.36, 8.23, 9.49], [0.0, 4.92, 10.21], [1.36, 6.52, 10.94], [0.0, 9.0, 12.26], [1.36, 7.38, 13.0], [0.0, 5.76, 13.73], [1.36, 8.22, 15.07], [0.0, 4.92, 15.81], [1.36, 6.54, 16.54], [0.0, 9.0, 17.88], [1.36, 7.38, 18.62], [0.0, 5.76, 19.35], [1.36, 8.22, 20.69], [0.0, 4.92, 21.43], [1.36, 6.54, 22.16], [0.0, 8.98, 23.49], [1.35, 7.38, 24.22], [0.0, 5.77, 24.93], [1.35, 8.25, 26.32], [0.0, 5.01, 26.92], [1.37, 6.56, 27.82], [0.0, 13.94, 6.67], [1.35, 12.38, 7.51], [0.0, 10.74, 8.12], [1.36, 13.15, 9.49], [0.0, 9.84, 10.21], [1.36, 11.44, 10.94], [0.0, 13.91, 12.26], [1.36, 12.3, 13.0], [0.0, 10.68, 13.73], [1.36, 13.14, 15.07], [0.0, 9.84, 15.81], [1.36, 11.46, 16.54], [0.0, 13.91, 17.88], [1.36, 12.3, 18.62], [0.0, 10.68, 19.35], [1.36, 13.14, 20.69], [0.0, 9.84, 21.43], [1.36, 11.46, 22.16], [5.42, 13.9, 23.49], [1.35, 12.3, 24.22], [5.42, 10.69, 24.94], [1.36, 13.19, 26.3], [5.42, 9.91, 26.92], [1.4, 11.47, 27.75], [2.71, 4.11, 6.67], [4.07, 2.54, 7.51], [2.71, 0.9, 8.12], [4.07, 3.31, 9.49], [2.71, 0.01, 10.21], [4.07, 1.61, 10.94], [2.71, 4.08, 12.26], [4.07, 2.46, 13.0], [2.71, 0.84, 13.73], [4.07, 3.3, 15.07], [2.71, 0.0, 15.81], [4.07, 1.62, 16.54], [2.71, 4.08, 17.88], [4.07, 2.46, 18.62], [2.71, 0.84, 19.35], [4.07, 3.3, 20.69], [2.71, 0.0, 21.43], [4.07, 1.62, 22.16], [2.71, 4.06, 23.49], [4.06, 2.46, 24.22], [2.71, 0.85, 24.93], [4.07, 3.35, 26.32], [2.71, 0.08, 26.91], [4.07, 1.64, 27.79], [2.71, 9.02, 6.67], [4.07, 7.46, 7.51], [2.71, 5.82, 8.12], [4.07, 8.23, 9.49], [2.71, 4.92, 10.21], [4.07, 6.52, 10.94], [2.71, 9.0, 12.26], [4.07, 7.38, 13.0], [2.71, 5.76, 13.73], [4.07, 8.22, 15.07], [2.71, 4.92, 15.81], [4.07, 6.54, 16.54], [2.71, 9.0, 17.88], [4.07, 7.38, 18.62], [2.71, 5.76, 19.35], [4.07, 8.22, 20.69], [2.71, 4.92, 21.43], [4.07, 6.54, 22.16], [2.71, 8.97, 23.48], [4.07, 7.38, 24.22], [2.71, 5.77, 24.93], [4.06, 8.25, 26.32], [2.71, 5.0, 26.91], [4.05, 6.56, 27.81], [2.71, 13.94, 6.67], [4.07, 12.38, 7.51], [2.71, 10.74, 8.12], [4.07, 13.15, 9.49], [2.71, 9.84, 10.21], [4.07, 11.44, 10.94], [2.71, 13.91, 12.26], [4.07, 12.3, 13.0], [2.71, 10.68, 13.73], [4.07, 13.14, 15.07], [2.71, 9.84, 15.81], [4.07, 11.46, 16.54], [2.71, 13.91, 17.88], [4.07, 12.3, 18.62], [2.71, 10.68, 19.35], [4.07, 13.14, 20.69], [2.71, 9.84, 21.43], [4.07, 11.46, 22.16], [2.71, 13.9, 23.49], [4.06, 12.3, 24.22], [2.71, 10.68, 24.91], [4.06, 13.19, 26.3], [2.71, 9.9, 26.88], [4.02, 11.47, 27.75], [5.37, 0.49, 50.93], [2.66, 12.9, 49.54], [2.66, 1.86, 49.36], [5.37, 13.26, 49.53], [5.37, 3.78, 47.98], [5.37, 0.09, 47.5], [2.66, 2.15, 45.94], [2.66, 13.21, 45.94], [5.38, 2.15, 45.94], [5.38, 0.3, 44.13], [5.38, 3.99, 44.13], [2.66, 13.21, 42.32], [2.66, 2.15, 42.32], [5.38, 13.21, 42.32], [5.38, 3.99, 40.5], [5.38, 0.3, 40.5], [2.66, 2.15, 38.69], [2.66, 13.21, 38.69], [5.38, 2.15, 38.69], [5.38, 0.3, 36.88], [5.38, 3.99, 36.88], [2.68, 13.18, 35.16], [2.65, 2.12, 35.24], [5.4, 13.16, 35.12], [5.38, 3.81, 33.41], [5.41, 0.07, 33.13], [2.7, 1.72, 31.12], [2.69, 12.94, 31.95], [5.4, 2.1, 31.6], [5.4, 3.87, 29.92], [5.37, 7.86, 50.93], [2.66, 5.52, 49.54], [2.66, 9.24, 49.36], [5.37, 5.89, 49.53], [5.37, 11.16, 47.98], [5.37, 7.46, 47.5], [2.66, 9.52, 45.94], [2.66, 5.83, 45.94], [5.38, 9.52, 45.94], [5.38, 7.68, 44.13], [5.38, 11.37, 44.13], [2.66, 5.83, 42.32], [2.66, 9.52, 42.32], [5.38, 5.83, 42.32], [5.38, 11.37, 40.5], [5.38, 7.68, 40.5], [2.66, 9.52, 38.69], [2.66, 5.83, 38.69], [5.38, 9.52, 38.69], [5.38, 7.68, 36.88], [5.38, 11.37, 36.88], [2.68, 5.93, 34.93], [2.66, 9.52, 35.33], [5.39, 5.88, 35.01], [5.37, 10.95, 33.58], [5.39, 7.32, 32.6], [2.69, 9.21, 30.65], [2.68, 5.37, 31.54], [5.41, 9.61, 31.42], [5.42, 11.95, 30.5]], "relaxed_positions_A": [[0.0, 4.11, 6.67], [1.35, 2.54, 7.51], [0.0, 0.9, 8.12], [1.36, 3.31, 9.49], [0.0, 0.01, 10.21], [1.36, 1.61, 10.94], [0.0, 4.08, 12.26], [1.36, 2.46, 13.0], [0.0, 0.84, 13.73], [1.36, 3.3, 15.07], [0.0, 0.0, 15.81], [1.36, 1.62, 16.54], [0.0, 4.08, 17.88], [1.36, 2.46, 18.62], [0.0, 0.84, 19.35], [1.36, 3.3, 20.69], [0.0, 0.0, 21.43], [1.36, 1.62, 22.16], [5.42, 4.06, 23.5], [1.35, 2.45, 24.25], [5.42, 0.84, 24.97], [1.35, 3.3, 26.36], [5.42, 0.05, 26.95], [1.37, 1.59, 27.87], [0.0, 9.02, 6.67], [1.35, 7.46, 7.51], [0.0, 5.82, 8.12], [1.36, 8.23, 9.49], [0.0, 4.92, 10.21], [1.36, 6.52, 10.94], [0.0, 9.0, 12.26], [1.36, 7.38, 13.0], [0.0, 5.76, 13.73], [1.36, 8.22, 15.07], [0.0, 4.92, 15.81], [1.36, 6.54, 16.54], [0.0, 9.0, 17.88], [1.36, 7.38, 18.62], [0.0, 5.76, 19.35], [1.36, 8.22, 20.69], [0.0, 4.92, 21.43], [1.36, 6.54, 22.16], [-0.0, 8.98, 23.5], [1.35, 7.37, 24.24], [-0.0, 5.76, 24.96], [1.35, 8.2, 26.35], [-0.0, 4.99, 26.94], [1.37, 6.53, 27.89], [0.0, 13.94, 6.67], [1.35, 12.38, 7.51], [0.0, 10.74, 8.12], [1.36, 13.15, 9.49], [0.0, 9.84, 10.21], [1.36, 11.44, 10.94], [0.0, 13.91, 12.26], [1.36, 12.3, 13.0], [0.0, 10.68, 13.73], [1.36, 13.14, 15.07], [0.0, 9.84, 15.81], [1.36, 11.46, 16.54], [0.0, 13.91, 17.88], [1.36, 12.3, 18.62], [0.0, 10.68, 19.35], [1.36, 13.14, 20.69], [0.0, 9.84, 21.43], [1.36, 11.46, 22.16], [5.42, 13.9, 23.5], [1.36, 12.29, 24.24], [5.42, 10.68, 24.96], [1.35, 13.13, 26.34], [5.42, 9.88, 26.94], [1.38, 11.43, 27.82], [2.71, 4.11, 6.67], [4.07, 2.54, 7.51], [2.71, 0.9, 8.12], [4.07, 3.31, 9.49], [2.71, 0.01, 10.21], [4.07, 1.61, 10.94], [2.71, 4.08, 12.26], [4.07, 2.46, 13.0], [2.71, 0.84, 13.73], [4.07, 3.3, 15.07], [2.71, 0.0, 15.81], [4.07, 1.62, 16.54], [2.71, 4.08, 17.88], [4.07, 2.46, 18.62], [2.71, 0.84, 19.35], [4.07, 3.3, 20.69], [2.71, 0.0, 21.43], [4.07, 1.62, 22.16], [2.71, 4.06, 23.5], [4.07, 2.45, 24.25], [2.71, 0.84, 24.96], [4.07, 3.3, 26.36], [2.71, 0.04, 26.94], [4.05, 1.59, 27.87], [2.71, 9.02, 6.67], [4.07, 7.46, 7.51], [2.71, 5.82, 8.12], [4.07, 8.23, 9.49], [2.71, 4.92, 10.21], [4.07, 6.52, 10.94], [2.71, 9.0, 12.26], [4.07, 7.38, 13.0], [2.71, 5.76, 13.73], [4.07, 8.22, 15.07], [2.71, 4.92, 15.81], [4.07, 6.54, 16.54], [2.71, 9.0, 17.88], [4.07, 7.38, 18.62], [2.71, 5.76, 19.35], [4.07, 8.22, 20.69], [2.71, 4.92, 21.43], [4.07, 6.54, 22.16], [2.71, 8.98, 23.5], [4.07, 7.37, 24.24], [2.71, 5.76, 24.96], [4.07, 8.2, 26.35], [2.71, 4.97, 26.94], [4.05, 6.53, 27.9], [2.71, 13.94, 6.67], [4.07, 12.38, 7.51], [2.71, 10.74, 8.12], [4.07, 13.15, 9.49], [2.71, 9.84, 10.21], [4.07, 11.44, 10.94], [2.71, 13.91, 12.26], [4.07, 12.3, 13.0], [2.71, 10.68, 13.73], [4.07, 13.14, 15.07], [2.71, 9.84, 15.81], [4.07, 11.46, 16.54], [2.71, 13.91, 17.88], [4.07, 12.3, 18.62], [2.71, 10.68, 19.35], [4.07, 13.14, 20.69], [2.71, 9.84, 21.43], [4.07, 11.46, 22.16], [2.71, 13.9, 23.5], [4.07, 12.29, 24.24], [2.71, 10.67, 24.95], [4.07, 13.13, 26.34], [2.71, 9.87, 26.91], [4.04, 11.43, 27.82], [5.38, 0.49, 50.96], [2.68, 12.9, 49.58], [2.67, 1.86, 49.4], [5.38, 13.26, 49.57], [5.38, 3.78, 48.02], [5.39, 0.08, 47.54], [2.68, 2.14, 45.98], [2.68, 13.21, 45.98], [5.39, 2.14, 45.98], [5.39, 0.3, 44.17], [5.39, 3.99, 44.17], [2.68, 13.21, 42.35], [2.68, 2.14, 42.35], [5.39, 13.21, 42.35], [5.39, 3.99, 40.54], [5.39, 0.3, 40.54], [2.68, 2.14, 38.73], [2.68, 13.21, 38.73], [5.39, 2.14, 38.73], [5.39, 0.3, 36.92], [5.39, 3.99, 36.92], [2.68, 13.2, 35.19], [2.68, 2.11, 35.28], [5.39, 13.16, 35.16], [5.39, 3.83, 33.49], [5.41, 0.07, 33.17], [2.69, 1.73, 31.21], [2.7, 13.05, 31.98], [5.4, 2.12, 31.71], [5.41, 3.85, 29.97], [5.38, 7.86, 50.96], [2.68, 5.52, 49.58], [2.67, 9.23, 49.4], [5.38, 5.89, 49.57], [5.38, 11.15, 48.02], [5.39, 7.46, 47.54], [2.68, 9.52, 45.98], [2.68, 5.83, 45.98], [5.39, 9.52, 45.98], [5.39, 7.68, 44.17], [5.39, 11.37, 44.17], [2.68, 5.83, 42.35], [2.68, 9.52, 42.35], [5.39, 5.83, 42.35], [5.39, 11.37, 40.54], [5.39, 7.68, 40.54], [2.68, 9.52, 38.73], [2.68, 5.83, 38.73], [5.39, 9.52, 38.73], [5.39, 7.68, 36.92], [5.39, 11.37, 36.92], [2.68, 5.95, 34.97], [2.68, 9.53, 35.35], [5.39, 5.89, 35.07], [5.38, 10.96, 33.64], [5.4, 7.33, 32.67], [2.69, 9.23, 30.74], [2.69, 5.38, 31.61], [5.4, 9.62, 31.52], [5.41, 11.96, 30.58]], "largest_force_eV_per_A": 0.027}, "notes_on_the_results": {"warnings": ["Alone, the slab of FeP₂ has states deep in its gap, as a face that isn't fully reconstructed does. Its bare levels, the dipole and the work may therefore be far from a real surface's, and so may the line-up where the crystals hardly bond.", "The slab of K₃AuO carries a field, by which its levels are put 0.13 eV higher at the interface than in its middle. The values are less sure for that.", "K₃AuO's bare levels, and so the dipole, are those of its partly filled plane, and may be far from a real surface's. So may the line-up, where the crystals hardly bond.", "In r²SCAN's narrower gaps the two crystals' bands overlap, so charge that passes between them may make the offsets too small."]}, "run_times": ["structure search with the learned potential PET-MAD and D3 (204 atoms): 431 s on 16 vCPUs (AMD EPYC).", "r²SCAN+rVV10 potentials and edges of a bulk crystal in our DFT code, 2 runs (5 to 6 atoms): 5 to 7 s each on 16 vCPUs (AMD EPYC).", "HSE06 band edges of a bulk crystal in our DFT code, 2 runs (5 to 6 atoms): 5 to 6 s each on 16 vCPUs (AMD EPYC).", "r²SCAN+rVV10 relaxation of a slab in our DFT code, 3 runs (60 to 204 atoms): 188 to 3,496 s each on 16 vCPUs (Intel Xeon).", "r²SCAN+rVV10 single point of a slab in our DFT code, 3 runs (60 to 204 atoms): 91 to 532 s each on 16 vCPUs (Intel Xeon)."]}